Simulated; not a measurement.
{"reaction": "PtH3F3 + SiH4 → PtH4F2 + SiH3F", "what": "Exchange of ligands in the gas: F on Pt changes places with H on the Si of SiH4.", "about": "One reaction of two uncharged molecules in the gas. The first is a precursor for atomic layer or chemical vapour deposition, a fragment of one or the product of its earlier exchanges, and the other a co-reactant, etchant, by-product or radical that it may meet. Such reactions run where doses overlap, and are only analogues of those on a surface. The reaction was listed by rule, so the same pair may react faster in another way, and its molecules may never have been made. Each is taken as a monomer, though some, such as BH3 and many of Al's, dimerise. Formulas show which atoms are joined, and no multiple bonds.", "method": {"program": "PySCF 2.15.1, in Gaussian basis sets with density fitting. Elements beyond Kr have scalar-relativistic core potentials, and lighter ones no relativity.", "search": "The learned potential OrbMol-v2 searched each molecule's shapes, conformers and spins. It sought the path from random guesses with the bonds half made, and by drawing the free molecules together, and followed each saddle down on both sides. Isomers of one complex are taken to interconvert freely.", "structures": "The lowest few forms of each molecule and the lowest path's saddles were relaxed in ωB97X-D3(BJ), in def2-TZVP with def2-SVP on C and H. So were that path's intermediates, and the reactants' complex and the deepest one where the potential binds them by over 34 kJ/mol, in one whole spin. That functional also gave the harmonic vibrations (by finite differences), the dipoles, the Mayer bond orders and the Hirshfeld charges, whose free atoms are spherical, spin-restricted Hartree–Fock ones.", "energies": "Single points on those structures in def2-TZVPD, with no counterpoise correction. ωB97M-V is the main method, and each molecule has the spin that is lowest in it. Open shells are unrestricted, and so is a singlet saddle, pair's complex or molecule with a partly filled d shell, where ωB97X-D3(BJ) finds that lower. Those states were tested for stability only in that functional, from which the others start. The d⁰ molecules of Cr, Ru and Os were tested too, unless a doubt says otherwise, but are taken as open shells only where all four functionals prefer that by 8 kJ/mol or more, since exact exchange favours it. Other singlet molecules are restricted and untested. r²SCAN has no exact exchange, and usually puts barriers too low. Spin–orbit coupling is left out, but for the levels of free O, OH and halogen atoms, which are from separate first-order PBE0 runs in our DFT code.", "CCSD(T)": "On restricted Hartree–Fock orbitals with a frozen core, in def2-TZVPP, plus MP2's change on going to def2-QZVPP. It isn't extrapolated to a complete basis. Transition metals' outer s and p shells, and the d shells of Ga to Br and In to I, are correlated in these valence bases with no counterpoise correction, which overbinds their saddles and complexes (by up to 26 kJ/mol, or 39%, in a few tests in MP2).", "thermal_terms": "Ideal gases at 1 bar, of rigid rotors with unscaled harmonic vibrations, each in one conformer. The entropy of modes under about 100 cm⁻¹ is damped by Grimme's formula. All the methods share these terms."}, "known_errors": ["Against measurements on small molecules, ωB97M-V missed three of our five marks. Its reaction enthalpies are off by 7 kJ/mol on average (8%) in 27 cases with no transition metal, which passed, and by 20 (24%) in 14 with one, which missed. Its 16 rates of abstraction are off threefold on average, which passed. Its 12 other rates are off twentyfold, and their changes between like cases by 106%, which missed. The worst are its only two of transition metals: Ti(NMe2)4 with NH3 is ten million times too slow, for no known reason, and Fe(CO)4 with H2, which changes spin, 20,000 times too fast. Its 20 activation energies are off by 7 kJ/mol (42%), which missed. In that order CCSD(T), which lacks that Ti case, is off by 6%, 16%, elevenfold, eightfold and 21%. Four more cases have no calculated rate. Nearly all the rates are of silanes and germanes, and none is of Mo, W, Ru, Rh or Ir, nor of an exchange between centres, a silylation, an addition to an oxo or a transfer of O.", "In 47 random cases with a rate, most of them small, a separate search from other random starts gave one over ten times higher in 1 (2%), by 300,000 times, and over ten times lower in 2.", "DFT refines only the potential's lowest saddle for a stage, unless that fails. "], "caution": "Some of these results are doubtful; see the notes after them.", "molecules": {"PtH3F3": {"spin": "triplet", "reacting_bonds": ["Pt–F 1.92 Å, order 0.74"], "charges_e": ["Pt +0.66"], "dipole_D": 3.68, "symmetry_number": 1}, "SiH4": {"spin": "singlet", "reacting_bonds": ["Si–H 1.48 Å, order 0.96"], "charges_e": ["Si +0.29"], "dipole_D": 0.0, "symmetry_number": 12}, "PtH4F2": {"spin": "triplet", "reacting_bonds": ["Pt–H 1.61 Å, order 0.74"], "charges_e": ["Pt +0.53"], "dipole_D": 3.36, "symmetry_number": 2}, "SiH3F": {"spin": "singlet", "reacting_bonds": ["Si–F 1.61 Å, order 1.06"], "charges_e": ["Si +0.43"], "dipole_D": 1.32, "symmetry_number": 3}}, "reaction_enthalpy_at_298_K_kJ_mol": {"ωB97M-V": -225.3, "PBE0-D3(BJ)": -216.0, "r²SCAN-D4": -201.3, "CCSD(T)": -240.0, "range": "38.7 kJ/mol, 18% of their mean size", "signs": "agree"}, "of_which_zero_point_kJ_mol": -3.9, "reaction_entropy_at_298_K_J_mol_K": 17.9, "ωB97M-V_reaction_free_energy_at_1_bar_kJ_mol": {"100 °C": -231.9, "200 °C": -233.7, "300 °C": -235.5, "400 °C": -237.3}, "paths": [{"whole_spin": "triplet", "tries": 240, "path": "None was found, which doesn't show that the reaction is slow.", "lowest_complexes_found": [{"what": "an intermediate that of the reacting bonds has only the old Pt–F and the new Si–F", "enthalpy_over_the_free_reactants_at_298_K_kJ_mol": {"ωB97M-V": -196.0, "PBE0-D3(BJ)": -173.2, "r²SCAN-D4": -147.9, "range": "48.1 kJ/mol, 28% of their mean size", "signs": "agree"}, "entropy_at_298_K_J_mol_K": -92.2, "parting": ["Pt–F 2.33 Å, order 0.09", "Si–H 4.92 Å, order 0.00"], "forming": ["Pt–H 3.77 Å, order 0.00", "Si–F 1.65 Å, order 0.87"], "charge_on_the_first_reactants_atoms_e": -0.22, "spin_on_them": 1.02}]}], "doubts": ["An open 5d shell has strong spin–orbit coupling, which is left out, and can move these energies by tens of kJ/mol.", "Some of these results are doubtful; see the notes after them."], "notes_on_the_results": {"caution": ["No singlet minimum was found for PtH4F2. In ωB97X-D3(BJ) every such start rearranged, the best to a form at least 384 kJ/mol lower, in which a new F–H bond has formed and a ligand has left the Pt. So the values below are for a high-lying triplet, and not for what the pair would really form."], "doubts": ["PtH3F3 didn't converge in PW6B95-D3(BJ).", "In ωB97X-D3(BJ) PtH3F3 has a singlet form at least 240 kJ/mol lower, in which a new H–H bond has formed, so it may not last.", "In ωB97X-D3(BJ) PtH4F2 has a singlet form at least 384 kJ/mol lower, in which a new F–H bond has formed and a ligand has left the Pt, so it may not last."]}, "run_times": ["search over shapes, conformers and spins, with the learned potential OrbMol-v2, 4 runs (5 to 7 atoms): 13 to 44 s each on 4 vCPUs (AMD EPYC, Intel Xeon).", "ωB97X-D3(BJ) relaxations and vibrations, and single points in four functionals, in PySCF, 2 runs (7 atoms): 926 to 2,108 s each on 16 vCPUs (AMD EPYC, Intel Xeon).", "ωB97X-D3(BJ) relaxations and vibrations, and single points in four functionals, in PySCF, 2 runs (5 atoms): 24 to 30 s each on 4 vCPUs (AMD EPYC).", "search for a reaction's path, with the learned potential OrbMol-v2, 2 runs (12 atoms): 244 to 376 s each on 16 vCPUs (AMD EPYC).", "ωB97X-D3(BJ) relaxation of a complex, its vibrations, and single points in four functionals, in PySCF (12 atoms): 1,606 s on 8 vCPUs (AMD EPYC).", "CCSD(T) in a triple-zeta basis, and MP2 in that and a quadruple-zeta one, in PySCF, 2 runs (7 atoms): 886 to 1,316 s each on 8 vCPUs (AMD EPYC).", "CCSD(T) in a triple-zeta basis, and MP2 in that and a quadruple-zeta one, in PySCF, 2 runs (5 atoms): 18 to 38 s each on 4 vCPUs (AMD EPYC)."]}